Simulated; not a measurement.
{"property": "nucleation of a metal on a surface: a small cluster, flat against heaped", "metal": "W", "atoms": 5, "substrate": "Ag(111)", "series": ["W clusters on Ag(111), by the number of atoms", "Clusters of 5 atoms on Ag(111), by the metal", "Clusters of 5 W atoms, by the substrate"], "slab": "The slab was cut from the bulk crystal, and its lowest 32 atoms are held. Its cell has 64 atoms.", "method": "Plane-wave PAW DFT, with a dipole correction, a 3×3 k-mesh and 0.15 eV of Gaussian smearing, from which the energies are extrapolated to none. r²SCAN+rVV10 (cutoff 450 eV) chose the structures. RPBE (420 eV) and PBEsol (420 eV) relaxed those again wherever they give a value, with no wider search. Each of these has its own lattice constant. In the DFT code each final energy had a search for lower electronic states with collinear spins, which doesn't try every magnetic order. There is no spin–orbit, zero-point or thermal term, and no vibrations were calculated. The free atom is in each method's lowest state, which needn't be the real atom's.", "search": "The learned potentials PET-MAD-S v1.6.0 and PET-OMat-S v1.0.0 (with D3) relaxed 200 random, grown and altered starts, and any that split or came within 4.3 Å of its periodic image was dropped. r²SCAN+rVV10 at 450 eV on a 2×2 k-mesh shifted off Γ began to relax 12 of their low structures, and went on with 7, of which 4 had the full settings. A potential also chose some of the relaxations' steps, but every structure here ends on DFT's own forces (at most 0.06 eV/Å, or 0.08 in the other relaxed methods).", "definitions": "A cluster is heaped if an atom sits on top of others, or stands over 1.2 Å above one and clearly further from the slab, so an upright one counts. Any other is called flat, and can be tilted, puckered or even three-dimensional. Either may be a saddle. One under which a bond of the slab has parted counts apart, as reacted. Reactions, alloying and defects weren't searched for. But for their difference, the energies are of the lower of flat and heaped, and a positive binding is a gain.", "known_errors": "This method missed our own marks against measurements. In r²SCAN+rVV10, dimers' binding on metals had a median error of 47% (0.09 eV; always guessing the measured median gives 34%), too strong in 6 of 14, with the right sign in 10 of 11 changes over 0.1 eV. Lone atoms' binding, nearly all on metals, had a median error of 26% (0.53 eV; always guessing the measured median gives 15%), too strong in 21 of 26, with the right sign in 48 of 62 changes over 0.1 eV. Whether the flat cluster of six is the lower gave the observed wetting in 50 of 59 pairs, and wrongly said 'wets' in 9 and 'does not wet' in 0, while guessing that metals alone are wetted gets 50. No nitride, silica or passivated face was among these. A search of twice the effort from another seed, on 25 random pairs of this sort, ended over 0.1 eV lower for 8 of 129 structures and as much higher for 1 (by at most 1.2 eV, or 11% of that one's binding against free atoms). It found 6 forms that the first hadn't, and missed 3. With a denser mesh (and a metal one layer thicker) or a wider sheet, the binding per atom of 12 clusters of four against free atoms moved by at most 0.09 eV (2%). Heaped less flat moved by at most 0.11 eV (10% of its mean size), but for one case whose new search missed the lowest heap, by 2.0 eV.", "doubts": ["Some of these results are doubtful; see the notes after them."], "energies_eV": {"heaped less flat, for the whole cluster (positive if flat is lower)": {"r²SCAN+rVV10": -1.58, "RPBE": -1.72, "PBEsol": -1.41}, "binding per atom, against lone adatoms": {"r²SCAN+rVV10": 2.92, "RPBE": 3.05, "PBEsol": 3.45}, "binding of the last atom, against a lone adatom": {"r²SCAN+rVV10": 4.07, "RPBE": 4.22, "PBEsol": 4.53}, "energy per atom over the bulk metal": {"r²SCAN+rVV10": 3.08, "RPBE": 2.75, "PBEsol": 2.94}, "binding per atom, against free atoms": {"r²SCAN+rVV10": 5.27, "RPBE": 4.9, "PBEsol": 6.2}, "binding against two clusters, of 3 and 2 atoms": {"r²SCAN+rVV10": 4.26, "RPBE": 4.19, "PBEsol": 4.17}}, "agreement_on_the_sign": {"heaped less flat, for the whole cluster (positive if flat is lower)": "all 3 methods agree", "binding per atom, against lone adatoms": "all 3 methods agree"}, "reacted_over_the_lowest_intact_in_r²SCAN+rVV10_eV": -2.31, "structures_in_r²SCAN+rVV10": {"surface_cell_ang": [[11.53, 0.0], [5.77, 9.99]], "flat": {"shape": "planar", "raised_atoms": 0, "distances_between_neighbours_ang": [2.3, 2.3, 2.43, 2.43, 2.53, 2.64, 2.64], "each_atom's_nearest_in_the_slab_ang": ["Ag 2.79, Ag 2.79, Ag 2.89", "Ag 2.83, Ag 2.88, Ag 2.90", "Ag 2.83, Ag 2.88, Ag 2.90", "Ag 2.77, Ag 2.79, Ag 3.09", "Ag 2.77, Ag 2.79, Ag 3.09"], "heights_over_the_clean_slab's_highest_atom_but_H_ang": [2.14, 2.26, 2.26, 2.28, 2.28], "largest_move_of_a_slab_atom_but_H_ang": 0.2, "bader_charge_e": 0.97, "atoms'_Hirshfeld_moments_muB": [0.2, 0.5, 0.5, -0.7, -0.7], "moment_of_the_cell_muB": -0.2, "work_function_eV": 4.27, "binding_within_the_cluster_lifted_off_and_frozen_eV": 15.73, "binding_of_that_frozen_cluster_to_the_slab_eV": 9.04, "distance_to_its_periodic_image_ang": 6.7, "atoms_from_its_middle_ang": ["W 0.91 0.52 -0.10", "W -0.46 -1.73 0.01", "W -1.73 0.46 0.02", "W -0.56 2.45 0.04", "W 1.84 -1.71 0.04"], "nearest_slab_atoms_ang": ["Ag 0.86 -2.91 -2.26", "Ag -2.09 2.20 -2.26", "Ag 0.95 2.25 -2.30", "Ag 2.42 -0.30 -2.30", "Ag -0.56 -0.32 -2.44", "Ag -2.03 -2.83 -2.16", "Ag -3.46 -0.34 -2.16", "Ag 3.73 -2.83 -2.13", "Ag -0.58 4.65 -2.13"]}, "heaped": {"shape": "three-dimensional", "raised_atoms": 1, "distances_between_neighbours_ang": [2.33, 2.37, 2.37, 2.47, 2.48, 2.48, 2.48, 2.75, 2.97], "each_atom's_nearest_in_the_slab_ang": ["Ag 2.88, Ag 2.94", "Ag 2.72, Ag 2.82, Ag 3.03", "Ag 2.71, Ag 2.77, Ag 3.00", "Ag 4.41", "Ag 2.91, Ag 2.97, Ag 3.20"], "heights_over_the_clean_slab's_highest_atom_but_H_ang": [2.57, 2.13, 2.1, 4.15, 2.56], "largest_move_of_a_slab_atom_but_H_ang": 0.24, "bader_charge_e": 0.98, "atoms'_Hirshfeld_moments_muB": [0.3, 0.0, -0.3, 0.2, 0.3], "moment_of_the_cell_muB": 0.4, "work_function_eV": 3.83, "binding_within_the_cluster_lifted_off_and_frozen_eV": 19.01, "binding_of_that_frozen_cluster_to_the_slab_eV": 7.34, "distance_to_its_periodic_image_ang": 8.5, "atoms_from_its_middle_ang": ["W -1.55 -1.03 -0.13", "W -0.72 1.26 -0.57", "W 0.75 -1.32 -0.60", "W -0.15 0.27 1.45", "W 1.67 0.82 -0.14"], "nearest_slab_atoms_ang": ["Ag 1.77 -2.51 -2.81", "Ag -1.23 2.68 -2.83", "Ag 0.29 0.10 -2.94", "Ag -1.17 -2.42 -2.63", "Ag 3.12 0.05 -2.55", "Ag -2.66 0.12 -2.60", "Ag 1.66 2.60 -2.51"]}, "reacted": {"shape": "three-dimensional", "distances_between_neighbours_ang": [2.32, 2.35, 2.48, 2.49, 2.52, 2.52, 2.54, 2.85, 2.91], "each_atom's_nearest_in_the_slab_ang": ["Ag 2.79, Ag 2.91, Ag 2.92, Ag 2.92, Ag 2.93, Ag 2.97", "Ag 2.79, Ag 2.81, Ag 2.86, Ag 2.92, Ag 2.92, Ag 2.97", "Ag 2.71, Ag 2.87", "Ag 2.99, Ag 3.09, Ag 3.36", "Ag 2.74, Ag 2.99"], "heights_over_the_clean_slab's_highest_atom_but_H_ang": [0.09, -0.12, 2.07, 2.09, 2.09], "slab_bonds_parted": {"Ag–Ag": 21}, "largest_move_of_a_slab_atom_but_H_ang": 4.39, "bader_charge_e": 1.48, "atoms'_Hirshfeld_moments_muB": [0.0, 0.0, 0.0, 0.0, 0.0], "moment_of_the_cell_muB": 0.0, "work_function_eV": 3.98, "distance_to_its_periodic_image_ang": 8.5, "atoms_from_its_middle_ang": ["W 1.56 -0.07 -1.16", "W -0.92 -0.04 -1.37", "W 0.56 1.17 0.83", "W -1.69 0.10 0.85", "W 0.49 -1.16 0.85"], "nearest_slab_atoms_ang": ["Ag 0.31 2.66 -1.42", "Ag 0.33 -2.77 -1.37", "Ag 3.20 0.07 1.10", "Ag 0.37 -0.96 -3.67", "Ag -1.13 1.61 -3.62", "Ag -2.53 -0.90 -3.56", "Ag 3.14 -2.51 -1.11", "Ag 3.14 2.38 -1.09", "Ag -2.49 2.40 -1.06", "Ag -2.47 -2.50 -1.12", "Ag 1.77 1.57 -3.57", "Ag -3.91 -0.07 -1.15", "Ag 3.21 -0.89 -3.56", "Ag 4.63 -0.09 -1.28"]}}, "lone_adatom": {"binding_against_the_free_atom_eV": {"r²SCAN+rVV10": 2.35, "RPBE": 1.85, "PBEsol": 2.74}, "in_r²SCAN+rVV10": {"each_atom's_nearest_in_the_slab_ang": ["Ag 2.75, Ag 2.75, Ag 2.76"], "heights_over_the_clean_slab's_highest_atom_but_H_ang": [2.12], "largest_move_of_a_slab_atom_but_H_ang": 0.07, "bader_charge_e": 0.25, "atoms'_Hirshfeld_moments_muB": [4.4], "moment_of_the_cell_muB": 5.1, "work_function_eV": 4.18}}, "free_atom's_unpaired_electrons": {"r²SCAN+rVV10": 6.0, "RPBE": 6.0, "PBEsol": 6.0}, "bulk_metal_cohesive_energy_eV": {"r²SCAN+rVV10": 8.35, "RPBE": 7.65, "PBEsol": 9.14}, "clean_slab_in_r²SCAN+rVV10": {"work_function_eV": 4.53}, "other_runs": "Those of the lone adatom, the clean slab and the other references are in this pair's record of two atoms, and each smaller cluster's in its own.", "notes_on_the_results": {"doubts": ["With 3 and 5 W a reacted structure lies lower in r²SCAN+rVV10, so the intact ones that the energies use are only metastable."]}, "run_times": ["search for a cluster's structures on the learned potential PET-MAD-S v1.6.0 (69 atoms): 394 s on 8 vCPUs (Intel Xeon).", "search for a cluster's structures on the learned potential PET-OMat-S v1.0.0 (69 atoms): 245 s on 8 vCPUs (Intel Xeon).", "r²SCAN+rVV10 points of a first look at a cluster (first steps chosen on PET-MAD-S v1.6.0, corrected to them), in the DFT code, 6 runs (69 atoms): 435 to 995 s each on 8 vCPUs (AMD EPYC, Intel Xeon).", "r²SCAN+rVV10 points of a first look at a cluster (first steps chosen on PET-OMat-S v1.0.0, corrected to them), in the DFT code, 6 runs (69 atoms): 313 to 2,422 s each on 8 vCPUs (AMD EPYC, Intel Xeon).", "r²SCAN+rVV10 points that relax a cluster (first steps chosen on PET-MAD-S v1.6.0, corrected to them), in the DFT code, 2 runs (69 atoms): 3,271 to 3,682 s each on 8 vCPUs (AMD EPYC 9755, Intel Xeon).", "r²SCAN+rVV10 points that relax a cluster, with the search for lower states (first steps chosen on PET-OMat-S v1.0.0, corrected to them), in the DFT code, 3 runs (69 atoms): 900 to 2,520 s each on 16 vCPUs (AMD EPYC, Intel Xeon).", "r²SCAN+rVV10 points that relax a cluster, with the search for lower states (first steps chosen on PET-MAD-S v1.6.0, corrected to them), in the DFT code (69 atoms): 2,207 s on 16 vCPUs (Intel Xeon).", "RPBE points that relax a cluster, with the search for lower states (first steps chosen on PET-OMat-S v1.0.0, corrected to them), in the DFT code (69 atoms): 562 s on 16 vCPUs (AMD EPYC).", "PBEsol points that relax a cluster, with the search for lower states (first steps chosen on PET-OMat-S v1.0.0, corrected to them), in the DFT code (69 atoms): 592 s on 16 vCPUs (AMD EPYC).", "r²SCAN+rVV10 single points of a cluster lifted off its slab, with the search for lower states, in the DFT code, 2 runs (5 atoms): 354 to 474 s each on 8 vCPUs (AMD EPYC 9755).", "RPBE points that relax a cluster, with the search for lower states (first steps chosen on PET-MAD-S v1.6.0, corrected to them), in the DFT code (69 atoms): 2,380 s on 16 vCPUs (AMD EPYC 9755).", "PBEsol points that relax a cluster, with the search for lower states (first steps chosen on PET-MAD-S v1.6.0, corrected to them), in the DFT code (69 atoms): 1,814 s on 16 vCPUs (Intel Xeon)."]}